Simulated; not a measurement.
{"property": "nucleation of a metal on a surface: a small cluster, flat against heaped", "metal": "Rh", "atoms": 5, "substrate": "bare WC(0001), ending in W", "series": ["Rh clusters on bare WC(0001), ending in W, by the number of atoms", "Clusters of 5 atoms on bare WC(0001), ending in W, by the metal", "Clusters of 5 Rh atoms, by the substrate"], "slab": "The slab was cut from the bulk crystal, with 7 atomic layers, and W outermost on both sides. The lowest 3 are held at the bulk's places. Its cell has 84 atoms.", "method": "Plane-wave PAW DFT, with a dipole correction, a 3×3 k-mesh and 0.15 eV of Gaussian smearing, from which the energies are extrapolated to none. r²SCAN+rVV10 (cutoff 450 eV) chose the structures. RPBE (420 eV) and PBEsol (420 eV) relaxed those again wherever they give a value, with no wider search. All are on r²SCAN+rVV10's lattice. In the DFT code each final energy had a search for lower electronic states with collinear spins, which doesn't try every magnetic order. There is no spin–orbit, zero-point or thermal term, and no vibrations were calculated. The free atom is in each method's lowest state, which needn't be the real atom's.", "search": "The learned potentials PET-MAD-S v1.6.0 and PET-OMat-S v1.0.0 (with D3) and a third one relaxed 510 random, grown and altered starts, and any that split or came within 4.3 Å of its periodic image was dropped. r²SCAN+rVV10 at 450 eV on a 2×2 k-mesh shifted off Γ began to relax 19 of their low structures, and went on with 5, of which 2 had the full settings. A potential also chose some of the relaxations' steps, but every structure here ends on DFT's own forces (at most 0.06 eV/Å, or 0.08 in the other relaxed methods).", "definitions": "A cluster is heaped if an atom sits on top of others, or stands over 1.2 Å above one and clearly further from the slab, so an upright one counts. Any other is called flat, and can be tilted, puckered or even three-dimensional. Either may be a saddle. One under which a bond of the slab has parted counts apart, as reacted. Reactions, alloying and defects weren't searched for. But for their difference, the energies are of the lower of flat and heaped, and a positive binding is a gain.", "known_errors": "This method missed our own marks against measurements. In r²SCAN+rVV10, dimers' binding on metals had a median error of 47% (0.09 eV; always guessing the measured median gives 34%), too strong in 6 of 14, with the right sign in 10 of 11 changes over 0.1 eV. Lone atoms' binding, nearly all on metals, had a median error of 26% (0.53 eV; always guessing the measured median gives 15%), too strong in 21 of 26, with the right sign in 48 of 62 changes over 0.1 eV. Whether the flat cluster of six is the lower gave the observed wetting in 50 of 59 pairs, and wrongly said 'wets' in 9 and 'does not wet' in 0, while guessing that metals alone are wetted gets 50. No nitride, silica or passivated face was among these. A search of twice the effort from another seed, on 25 random pairs of this sort, ended over 0.1 eV lower for 8 of 129 structures and as much higher for 1 (by at most 1.2 eV, or 11% of that one's binding against free atoms). It found 6 forms that the first hadn't, and missed 3. With a denser mesh (and a metal one layer thicker) or a wider sheet, the binding per atom of 12 clusters of four against free atoms moved by at most 0.09 eV (2%). Heaped less flat moved by at most 0.11 eV (10% of its mean size), but for one case whose new search missed the lowest heap, by 2.0 eV.", "doubts": ["Some of these results are doubtful; see the notes after them."], "energies_eV": {"heaped less flat, for the whole cluster (positive if flat is lower)": {"r²SCAN+rVV10": 2.86, "RPBE": 2.66, "PBEsol": 2.7}, "binding per atom, against lone adatoms": {"r²SCAN+rVV10": 0.26, "RPBE": 0.18, "PBEsol": 0.25}, "binding of the last atom, against a lone adatom": {"r²SCAN+rVV10": 0.33, "RPBE": 0.22, "PBEsol": 0.3}, "energy per atom over the bulk metal": {"r²SCAN+rVV10": -0.35, "RPBE": -0.53, "PBEsol": -0.3}, "binding per atom, against free atoms": {"r²SCAN+rVV10": 6.14, "RPBE": 5.52, "PBEsol": 6.98}, "binding against two clusters, of 3 and 2 atoms": {"r²SCAN+rVV10": 0.6, "RPBE": 0.45, "PBEsol": 0.55}}, "agreement_on_the_sign": {"heaped less flat, for the whole cluster (positive if flat is lower)": "all 3 methods agree", "binding per atom, against lone adatoms": "all 3 methods agree"}, "structures_in_r²SCAN+rVV10": {"surface_cell_ang": [[10.07, 0.0], [-5.04, 8.72]], "flat": {"shape": "a line", "raised_atoms": 0, "distances_between_neighbours_ang": [2.87, 2.87, 2.87, 2.87], "each_atom's_nearest_in_the_slab_ang": ["W 2.47, W 2.52, W 2.59", "W 2.48, W 2.55, W 2.57", "W 2.44, W 2.57, W 2.58", "W 2.47, W 2.55, W 2.58", "W 2.47, W 2.52, W 2.59"], "heights_over_the_clean_slab's_highest_atom_but_H_ang": [1.89, 1.9, 1.9, 1.9, 1.89], "largest_move_of_a_slab_atom_but_H_ang": 0.06, "bader_charge_e": -3.15, "atoms'_Hirshfeld_moments_muB": [0.0, 0.0, 0.0, 0.0, 0.0], "moment_of_the_cell_muB": 0.0, "work_function_eV": 3.73, "binding_within_the_cluster_lifted_off_and_frozen_eV": 5.45, "binding_of_that_frozen_cluster_to_the_slab_eV": 25.23, "distance_to_its_periodic_image_ang": 5.0, "atoms_from_its_middle_ang": ["Rh 0.01 -5.74 -0.01", "Rh 0.01 -2.87 0.01", "Rh -0.04 0.00 0.00", "Rh 0.01 2.87 0.01", "Rh 0.01 5.74 -0.01"], "nearest_slab_atoms_ang": ["W -1.63 0.00 -1.85", "W -1.60 5.82 -1.88", "W -1.60 -5.82 -1.88", "W -1.62 2.90 -1.86", "W -1.62 -2.89 -1.86", "W 0.97 4.34 -1.87", "W 0.97 -4.34 -1.87", "W 0.99 1.45 -1.87", "W 0.99 -1.44 -1.87", "W 0.94 -7.26 -1.88", "W 0.94 7.27 -1.88", "C 0.10 -5.81 -3.25", "C 0.10 5.81 -3.25", "C 0.10 0.00 -3.25", "C 0.10 2.90 -3.25", "C 0.10 -2.90 -3.25"]}, "heaped": {"shape": "three-dimensional", "raised_atoms": 1, "distances_between_neighbours_ang": [2.45, 2.45, 2.6, 2.69, 2.69, 3.0, 3.0, 3.05], "each_atom's_nearest_in_the_slab_ang": ["W 3.58", "W 2.52, W 2.52, W 2.85", "W 2.49, W 2.52, W 2.66", "W 2.49, W 2.52, W 2.66", "W 2.48, W 2.57, W 2.57"], "heights_over_the_clean_slab's_highest_atom_but_H_ang": [3.62, 2.02, 1.92, 1.92, 1.93], "largest_move_of_a_slab_atom_but_H_ang": 0.06, "bader_charge_e": -2.09, "atoms'_Hirshfeld_moments_muB": [0.4, 0.6, 0.2, 0.2, 0.1], "moment_of_the_cell_muB": 1.7, "work_function_eV": 4.21, "binding_within_the_cluster_lifted_off_and_frozen_eV": 10.96, "binding_of_that_frozen_cluster_to_the_slab_eV": 16.86, "distance_to_its_periodic_image_ang": 5.5, "atoms_from_its_middle_ang": ["Rh -0.16 -0.28 1.34", "Rh 1.14 1.97 -0.26", "Rh 1.55 -0.69 -0.36", "Rh -1.37 1.00 -0.36", "Rh -1.15 -1.99 -0.35"], "nearest_slab_atoms_ang": ["W -0.34 -0.59 -2.23", "W -2.94 0.83 -2.28", "W 2.19 -2.13 -2.28", "W 2.20 0.84 -2.25", "W -0.37 2.33 -2.25", "W -2.90 -2.07 -2.23", "W -0.34 -3.55 -2.23", "W 2.17 3.76 -2.23", "C -1.20 -2.07 -3.61", "C 1.33 -0.63 -3.65", "C -1.21 0.84 -3.65", "C 1.33 2.30 -3.63"]}}, "lone_adatom": {"binding_against_the_free_atom_eV": {"r²SCAN+rVV10": 5.87, "RPBE": 5.33, "PBEsol": 6.73}, "in_r²SCAN+rVV10": {"each_atom's_nearest_in_the_slab_ang": ["W 2.50, W 2.50, W 2.50"], "heights_over_the_clean_slab's_highest_atom_but_H_ang": [1.86], "largest_move_of_a_slab_atom_but_H_ang": 0.05, "bader_charge_e": -0.65, "atoms'_Hirshfeld_moments_muB": [0.4], "moment_of_the_cell_muB": 1.1, "work_function_eV": 4.6}}, "free_atom's_unpaired_electrons": {"r²SCAN+rVV10": 3.0, "RPBE": 3.0, "PBEsol": 3.0}, "bulk_metal_cohesive_energy_eV": {"r²SCAN+rVV10": 5.79, "RPBE": 4.99, "PBEsol": 6.68}, "clean_slab_in_r²SCAN+rVV10": {"work_function_eV": 5.18}, "other_runs": "Those of the lone adatom, the clean slab and the other references are in this pair's record of two atoms, and each smaller cluster's in its own.", "notes_on_the_results": {"doubts": ["With 4 and 5 Rh a learned potential gave a lower structure that came too near its periodic image, such as an endless chain, so a larger cell may hold a lower and longer shape."]}, "run_times": ["relaxations with a learned potential, and not DFT, 5 runs (89 atoms): 1 to 21 s each on one shared H100.", "search for a cluster's structures on the learned potential PET-MAD-S v1.6.0 (89 atoms): 518 s on 8 vCPUs (Intel Xeon).", "search for a cluster's structures on the learned potential PET-OMat-S v1.0.0 (89 atoms): 212 s on 8 vCPUs (Intel Xeon).", "r²SCAN+rVV10 points of a first look at a cluster, in the DFT code, 6 runs (89 atoms): 166 to 295 s each on 8 vCPUs (AMD EPYC, Intel Xeon).", "r²SCAN+rVV10 points of a first look at a cluster (first steps chosen on PET-MAD-S v1.6.0, corrected to them), in the DFT code, 6 runs (89 atoms): 202 to 632 s each on 8 vCPUs (AMD EPYC, Intel Xeon).", "r²SCAN+rVV10 points of a first look at a cluster (first steps chosen on PET-OMat-S v1.0.0, corrected to them), in the DFT code, 7 runs (89 atoms): 156 to 628 s each on 8 vCPUs (AMD EPYC, Intel Xeon).", "r²SCAN+rVV10 points that relax a cluster (first steps chosen on PET-OMat-S v1.0.0, corrected to them), in the DFT code, 2 runs (89 atoms): 169 to 992 s each on 8 vCPUs (AMD EPYC).", "r²SCAN+rVV10 points that relax a cluster, with the search for lower states, in the DFT code (89 atoms): 352 s on 16 vCPUs (AMD EPYC).", "r²SCAN+rVV10 points that relax a cluster, with the search for lower states (first steps chosen on PET-OMat-S v1.0.0, corrected to them), in the DFT code (89 atoms): 1,205 s on 16 vCPUs (AMD EPYC).", "RPBE points that relax a cluster, with the search for lower states, in the DFT code (89 atoms): 193 s on 16 vCPUs (AMD EPYC).", "PBEsol points that relax a cluster, with the search for lower states, in the DFT code (89 atoms): 197 s on 16 vCPUs (AMD EPYC).", "r²SCAN+rVV10 single points of a cluster lifted off its slab, with the search for lower states, in the DFT code, 2 runs (5 atoms): 264 to 1,292 s each on 8 vCPUs (AMD EPYC, Intel Xeon).", "RPBE points that relax a cluster, with the search for lower states (first steps chosen on PET-OMat-S v1.0.0, corrected to them), in the DFT code (89 atoms): 434 s on 16 vCPUs (AMD EPYC).", "PBEsol points that relax a cluster, with the search for lower states (first steps chosen on PET-OMat-S v1.0.0, corrected to them), in the DFT code (89 atoms): 373 s on 16 vCPUs (AMD EPYC)."]}